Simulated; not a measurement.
{"series": "The 180° wall on (10-10), the zigzag inversion boundary IDB*, in AlN alloyed with Y, in arrangement 2", "what_changes": "the share of its Al that is replaced", "about": "These values are gathered from the members' own records, and the series may have further members that aren't given here. A pair of members is compared in the methods that have both. The methods disagree on it if two put it in opposite orders, each by more than any stated margin, and it's otherwise too close to tell if one is within that margin. Signs are counted likewise. A percentage is null where the mean size is within the margin. Agreement between methods doesn't show that they're right.", "quantities": [{"quantity": "the wall's energy, in mJ/m²", "methods_and_checks": ["Plane-wave PAW DFT at 0 K in the DFT code. The structures are r²SCAN+rVV10's, and the other methods are single points on those, scaled to their own lattices. No directly measured wall energy was found to check these against."], "members": [{"member": "8.3%", "r²SCAN+rVV10": 170.0, "r²SCAN": 160.0, "PBEsol": 168.0, "LDA": 177.0, "HSE06": 160.0}, {"member": "16.7%", "r²SCAN+rVV10": 106.0, "r²SCAN": 97.0, "PBEsol": 106.0, "LDA": 112.0, "HSE06": 96.0}, {"member": "25.0%", "r²SCAN+rVV10": 108.0, "r²SCAN": 100.0, "PBEsol": 104.0, "LDA": 112.0, "HSE06": 95.0}, {"member": "33.3%", "r²SCAN+rVV10": 53.0, "r²SCAN": 47.0, "PBEsol": 58.0, "LDA": 61.0, "HSE06": 46.0}, {"member": "41.7%", "r²SCAN+rVV10": 30.0, "r²SCAN": 27.0, "PBEsol": 35.0, "LDA": 36.0, "HSE06": 25.0}], "agreement": {"margin": 10.0, "all methods": {"on_each_member's_sign": {"agree": 5, "disagree": 0}, "on_each_pair's_order": {"agree": 9, "disagree": 0, "too_close_to_tell": 1}}, "r²SCAN against r²SCAN+rVV10": {"on_each_member's_sign": {"agree": 5, "disagree": 0}, "on_each_pair's_order": {"agree": 9, "disagree": 0, "too_close_to_tell": 1}, "mean_difference": -7.2, "mean_absolute_difference_as_percent_of_the_mean_size": 7.7, "mean_absolute_difference_in_changes_between_members_as_percent_of_their_mean_size": 5.1}, "PBEsol against r²SCAN+rVV10": {"on_each_member's_sign": {"agree": 5, "disagree": 0}, "on_each_pair's_order": {"agree": 9, "disagree": 0, "too_close_to_tell": 1}, "mean_difference": 0.8, "mean_absolute_difference_as_percent_of_the_mean_size": 3.4, "mean_absolute_difference_in_changes_between_members_as_percent_of_their_mean_size": 7.5}, "LDA against r²SCAN+rVV10": {"on_each_member's_sign": {"agree": 5, "disagree": 0}, "on_each_pair's_order": {"agree": 9, "disagree": 0, "too_close_to_tell": 1}, "mean_difference": 6.2, "mean_absolute_difference_as_percent_of_the_mean_size": 6.6, "mean_absolute_difference_in_changes_between_members_as_percent_of_their_mean_size": 2.7}, "HSE06 against r²SCAN+rVV10": {"on_each_member's_sign": {"agree": 5, "disagree": 0}, "on_each_pair's_order": {"agree": 9, "disagree": 0, "too_close_to_tell": 1}, "mean_difference": -9.0, "mean_absolute_difference_as_percent_of_the_mean_size": 9.6, "mean_absolute_difference_in_changes_between_members_as_percent_of_their_mean_size": 5.7}}}, {"quantity": "the mean barrier to one step of the wall, in mJ/m²", "methods_and_checks": ["Plane-wave PAW DFT at 0 K in the DFT code. The structures are r²SCAN+rVV10's, and the other methods are single points on those, scaled to their own lattices. These barriers are for a periodic cell, and none has been checked against a measurement. In AlN eight defects' effects on one changed by 100% of their mean size, on average, in a cell of twice the area. The wall was held flat, so that all the rows of atoms in one plane reverse together. A wall that moves row by row meets lower barriers."], "members": [{"member": "8.3%", "r²SCAN+rVV10": 526.0, "r²SCAN": 524.0, "PBEsol": 479.0, "LDA": 505.0, "HSE06": 518.0}, {"member": "16.7%", "r²SCAN+rVV10": 462.0, "r²SCAN": 461.0, "PBEsol": 415.0, "LDA": 437.0, "HSE06": 455.0}, {"member": "25.0%", "r²SCAN+rVV10": 325.0, "r²SCAN": 325.0, "PBEsol": 291.0, "LDA": 305.0, "HSE06": 321.0}, {"member": "33.3%", "r²SCAN+rVV10": 367.0, "r²SCAN": 365.0, "PBEsol": 323.0, "LDA": 340.0, "HSE06": 358.0}, {"member": "41.7%", "r²SCAN+rVV10": 335.0, "r²SCAN": 334.0, "PBEsol": 292.0, "LDA": 308.0, "HSE06": 326.0}], "agreement": {"margin": 10.0, "all methods": {"on_each_member's_sign": {"agree": 5, "disagree": 0}, "on_each_pair's_order": {"agree": 9, "disagree": 0, "too_close_to_tell": 1}}, "r²SCAN against r²SCAN+rVV10": {"on_each_member's_sign": {"agree": 5, "disagree": 0}, "on_each_pair's_order": {"agree": 9, "disagree": 0, "too_close_to_tell": 1}, "mean_difference": -1.2, "mean_absolute_difference_as_percent_of_the_mean_size": 0.3, "mean_absolute_difference_in_changes_between_members_as_percent_of_their_mean_size": 0.9}, "PBEsol against r²SCAN+rVV10": {"on_each_member's_sign": {"agree": 5, "disagree": 0}, "on_each_pair's_order": {"agree": 9, "disagree": 0, "too_close_to_tell": 1}, "mean_difference": -43.0, "mean_absolute_difference_as_percent_of_the_mean_size": 10.7, "mean_absolute_difference_in_changes_between_members_as_percent_of_their_mean_size": 5.7}, "LDA against r²SCAN+rVV10": {"on_each_member's_sign": {"agree": 5, "disagree": 0}, "on_each_pair's_order": {"agree": 9, "disagree": 0, "too_close_to_tell": 1}, "mean_difference": -24.0, "mean_absolute_difference_as_percent_of_the_mean_size": 6.0, "mean_absolute_difference_in_changes_between_members_as_percent_of_their_mean_size": 3.8}, "HSE06 against r²SCAN+rVV10": {"on_each_member's_sign": {"agree": 5, "disagree": 0}, "on_each_pair's_order": {"agree": 9, "disagree": 0, "too_close_to_tell": 1}, "mean_difference": -7.4, "mean_absolute_difference_as_percent_of_the_mean_size": 1.8, "mean_absolute_difference_in_changes_between_members_as_percent_of_their_mean_size": 2.3}}}]}